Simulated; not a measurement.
{"series": "Adsorption of F on wurtzite ZnO(10-10)", "what_changes": "how the surface is ended", "about": "These values are gathered from the members' own records, and the series may have further members that aren't given here. A pair of members is compared in the methods that have both. The methods disagree on it if two put it in opposite orders, each by more than any stated margin, and it's otherwise too close to tell if one is within that margin. Signs are counted likewise. A percentage is null where the mean size is within the margin. Agreement between methods doesn't show that they're right.", "quantities": [{"quantity": "adsorption energy, in eV", "methods_and_checks": ["Plane-wave PAW DFT, with one adsorbate in a periodic slab's cell. A learned potential proposed the poses, r²SCAN+rVV10 relaxed the best, and the other functionals took its lowest structure, which they relaxed again on metals and left as it was elsewhere, so another form may be lower in them. Each value is for the lowest structure found in which the adsorbate stays whole, counted from the clean slab and the free adsorbate, and is negative for binding. A member that reacted in every start, or in effect in its lowest structure, is missing. Reactions weren't searched for and no barrier was calculated, so a member with no remark on a lower product may be only metastable too. Members can also differ in their cell, as each one's coverage shows, and unlike surfaces in their slab's thickness and in how fully they're ended."], "members": [{"member": "bare wurtzite ZnO(10-10)", "note": "0.7 per nm²; F bonded to the surface's Zn at 1.99 Å; on a denser k-mesh than usual; this state may have a partly filled band, so its energy may depend more than usual on the coverage; its class is unchecked against measurements; its own record has a doubt", "r²SCAN+rVV10": -2.88, "rev-vdW-DF2": -3.09, "RPBE-D3": -2.86}, {"member": "fluorinated wurtzite ZnO(10-10), with 11.9 F per nm²", "note": "0.7 per nm²; F bonded to the surface's Zn at 2.03 Å, with 1 Zn–O bond of the slab opened, reaching below the outermost atoms; counted from a metastable form of the clean slab; its class is unchecked against measurements; its own record has a doubt", "r²SCAN+rVV10": -2.5, "rev-vdW-DF2": -2.54, "RPBE-D3": -2.08, "HSE06-D3": -1.33}, {"member": "hydroxylated wurtzite ZnO(10-10), with 3.0 terminal OH, 3.0 bridging OH and 3.0 H₂O per nm²", "note": "0.7 per nm²; F bonded to the surface's Zn at 1.99 Å; on a denser k-mesh than usual; this state may have a partly filled band, so its energy may depend more than usual on the coverage; its class is unchecked against measurements; its own record has a doubt", "r²SCAN+rVV10": -2.02, "rev-vdW-DF2": -2.23, "RPBE-D3": -1.92}], "agreement": {"margin": 0.05, "all methods": {"on_each_member's_sign": {"agree": 3, "disagree": 0}, "on_each_pair's_order": {"agree": 3, "disagree": 0}}, "rev-vdW-DF2 against r²SCAN+rVV10": {"on_each_member's_sign": {"agree": 3, "disagree": 0}, "on_each_pair's_order": {"agree": 3, "disagree": 0}, "mean_difference": -0.153, "mean_absolute_difference_as_percent_of_the_mean_size": 6.2, "mean_absolute_difference_in_changes_between_members_as_percent_of_their_mean_size": 19.8}, "RPBE-D3 against r²SCAN+rVV10": {"on_each_member's_sign": {"agree": 3, "disagree": 0}, "on_each_pair's_order": {"agree": 3, "disagree": 0}, "mean_difference": 0.18, "mean_absolute_difference_as_percent_of_the_mean_size": 7.3, "mean_absolute_difference_in_changes_between_members_as_percent_of_their_mean_size": 46.5}}}]}